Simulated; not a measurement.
{"material": "I-42d AgInTe₂(110) on F-43m GaN(110)", "family": "junctions of semiconductors and insulators", "design": {"substrate": "GaN F-43m", "film": "AgInTe2", "fit": 1}, "method": "One abrupt interface between two stoichiometric slabs in vacuum, at 0 K, with the film strained to the substrate. Indices are on the axes of each space group's standard setting. Each crystal was relaxed beforehand in r²SCAN+rVV10 in VASP. The learned potential PET-MAD ranked its faces and endings, and with D3 chose the arrangement, and but for magnetic metals and some other magnets set the film's thinning and inner displacements and each slab's far face, which DFT holds as they are. r²SCAN+rVV10 in our DFT code (PAW, 480 eV, dipole correction) relaxed up to 6 Å on each side of the interface, and the same atoms of each slab alone, for up to three pairs of endings. The values are those of the pair with the highest work of separation less the cost of its two cuts, which is the potential's less what the bare slabs gain in DFT. Band edges are those of the unstrained bulk crystals in HSE06, plus any spin–orbit shift from r²SCAN in VASP, lined up by the atoms' potentials in each slab's middle, and followed to the interface along any field there.", "check_against_measurements": {"summary": "The valence offsets were compared with published measurements on 103 pairs, whatever face was measured, and the conduction offsets on 40, many of them derived from measured gaps. They were 0.91 and 0.93 eV off (root mean square). Half of the valence offsets were within 0.38 eV, but 19 missed by over 1 eV, and the worst by 3.9 eV. Sorted afterwards, those with a face that is said to be made neutral by a partly filled plane, or with a warning of a field, did no better than predicting no change, and those with a gap of over 6 eV were about 1.2 eV off. The work and the dipole are unchecked. About a fifth of the library was added after this comparison: most of its magnets, ordered alloys and semimetals, every crystal of over 24 atoms, and those with Pr, Nd or a noble gas.", "properties": {"valence offset": {"bar": "missed, with a mean error in a change of 0.92 eV, against a bar of 0.35 and 1.76 for predicting no change", "least_change_taken_as_resolved": "0.95 eV"}, "conduction offset": {"bar": "missed, with a mean error in a change of 0.70 eV, against a bar of 0.35 and 1.42 for predicting no change", "least_change_taken_as_resolved": "0.95 eV"}}}, "known_limit": "Our DFT code often warns that a k-mesh, which is shifted off Γ, lacks the crystal's symmetry. For 107 bulk crystals with that warning, the HSE06 gaps were within 0.1 eV of VASP's. Its effect on the slabs is untested.", "warnings": ["Nothing tests how far the two crystals would react in time, or whether this interface could be grown. Other faces, endings or oxygen contents can give very different values."], "substrate": {"formula": "GaN", "space_group": "F-43m", "lattice_lengths_A": [4.497, 4.497, 4.497], "face": "(110)", "cells_in_the_ending": 1, "outer_planes_before_relaxing": "GaN, GaN at 1.6 Å", "on_the_relaxed_bare_face": "each element's outermost atom lies at a depth of 0.0 Å for N and 0.2 Å for Ga", "hse06_gap_eV": 3.0, "r2scan_rvv10_gap_without_spin_orbit_coupling_eV": 2.14, "spin_orbit_coupling_included": true, "bare_ionisation_energy_eV": 6.66, "bare_electron_affinity_eV": 3.66}, "film": {"formula": "AgInTe2", "space_group": "I-42d", "lattice_lengths_A": [6.496, 6.496, 12.691], "face": "(110)", "cells_in_the_ending": 1, "outer_planes_before_relaxing": "AgInTe₂, AgInTe₂ at 2.3 Å", "on_the_relaxed_bare_face": "each element's outermost atom lies at a depth of 0.0 Å for Te, 1.2 Å for In and 1.3 Å for Ag", "note": "The lattice lengths are the unstrained crystal's, and the bare levels the strained film's.", "hse06_gap_eV": 0.8, "r2scan_rvv10_gap_without_spin_orbit_coupling_eV": 0.55, "spin_orbit_coupling_included": true, "bare_ionisation_energy_eV": 5.23, "bare_electron_affinity_eV": 4.43}, "fit": "1 cell of AgInTe₂(110) on 4 of GaN(110), with [1-11] along [1-1-1], in 57.2 Å² and 136 atoms; the film is strained by +0.2% and −2.1% in the plane and +0.8% along its normal", "values": {"valence_offset_eV": 1.32, "conduction_offset_eV": -0.89, "work_of_separation_J_per_m2": 0.86, "shortest_distance_across_A": 2.22, "interface_dipole_eV": -0.12, "alignment": "straddling (type I), with the lower conduction edge in AgInTe₂ and the higher valence edge in AgInTe₂"}, "standard_errors": {}, "definitions": {"valence_offset_eV": "The film's valence edge less the substrate's.", "conduction_offset_eV": "The film's conduction edge less the substrate's.", "work_of_separation_J_per_m2": "The energy to part the interface into two relaxed slabs, with the film still strained.", "shortest_distance_across_A": "The shortest distance between an atom of the substrate and one of the film.", "interface_dipole_eV": "How far joining raises the film's levels against the substrate's, from where a common vacuum level puts them."}, "search": ["the learned potential PET-MAD, with D3's dispersion, relaxed 32 placings, and has a work of separation of 0.87 J/m² for this one", "GaN ends, before relaxing and in one cell of its face, in GaN, GaN at 1.6 Å", "AgInTe₂ ends, before relaxing and in one cell of its face, in AgInTe₂, AgInTe₂ at 2.3 Å"], "other_endings": [], "bonding": "shortest distance across 2.22 Å (In–N, the film's atom first); contacts within 1.17 times their covalent radii and 0.7 Å of both atoms' shortest: In–N 1.7 per nm² at 2.22 Å, Ag–N 1.7 per nm² at 2.27 Å, Te–Ga 3.5 per nm² at 2.63–2.69 Å", "structure": {"cell_A": [[6.359, 4.497, 0.0], [-6.359, 4.497, 0.0], [0.0, 0.0, 56.0]], "symbols": "Ga N Ga N Ga N Ga N Ga N Ga N Ga N Ga N Ga N Ga N Ga N Ga N Ga N Ga N Ga N Ga N Ga N Ga N Ga N Ga N Ga N Ga N Ga N Ga N Ga N Ga N Ga N Ga N Ga N Ga N Ga N Ga N Ga N Ga N Ga N Ga N Ga N Ga N Ga N Ga N Ga N Ga N Ga N Ga N Ga N Ga N Ga N Ga N Te Ag In Te Te Ag In Te Te Ag In Te Te Ag In Te Te Ag In Te Te Ag In Te Te Ag In Te Te Ag In Te Te Ag In Te Te Ag In Te", "substrate_atoms": 96, "positions_from_the_learned_potential_A": [[-1.59, 6.96, 7.72], [0.0, 7.86, 7.49], [-3.18, 4.51, 9.05], [-1.59, 5.61, 9.09], [-1.59, 6.75, 10.7], [3.18, 3.38, 10.67], [-3.18, 4.5, 12.26], [-1.59, 5.62, 12.26], [-1.59, 6.74, 13.85], [3.18, 3.37, 13.85], [-0.0, 4.5, 15.44], [-1.59, 5.62, 15.44], [-1.59, 6.74, 17.03], [-0.0, 7.87, 17.03], [-3.18, 4.5, 18.62], [-1.59, 5.62, 18.62], [-1.6, 6.74, 20.2], [3.18, 3.37, 20.21], [-3.18, 4.5, 21.8], [-1.6, 5.62, 21.79], [-1.6, 6.74, 23.4], [3.18, 3.36, 23.38], [-3.15, 4.61, 24.94], [-1.58, 5.62, 24.95], [1.59, 2.47, 7.72], [3.18, 3.36, 7.49], [0.0, 0.02, 9.05], [-4.77, 5.61, 9.09], [1.59, 2.26, 10.7], [0.0, 3.38, 10.67], [0.0, 0.0, 12.26], [1.59, 1.12, 12.26], [1.59, 2.25, 13.85], [0.0, 3.37, 13.85], [-3.18, 4.5, 15.44], [1.59, 1.12, 15.44], [1.59, 2.25, 17.03], [3.18, 3.37, 17.03], [0.0, 0.0, 18.62], [1.59, 1.12, 18.62], [1.59, 2.25, 20.2], [0.0, 3.37, 20.2], [-0.0, 0.0, 21.76], [1.59, 1.12, 21.79], [1.6, 2.26, 23.38], [0.0, 3.35, 23.35], [-0.05, 0.21, 24.7], [-4.79, 5.59, 24.91], [1.59, 6.96, 7.72], [-3.18, 3.36, 7.49], [0.0, 4.51, 9.05], [1.59, 5.61, 9.09], [1.59, 6.75, 10.7], [0.0, 7.88, 10.67], [0.0, 4.5, 12.26], [1.59, 5.62, 12.26], [1.59, 6.74, 13.85], [0.0, 7.87, 13.85], [3.18, 4.5, 15.44], [1.59, 5.62, 15.44], [1.59, 6.74, 17.03], [-3.18, 3.37, 17.03], [0.0, 4.5, 18.62], [1.59, 5.62, 18.62], [1.59, 6.74, 20.21], [-0.0, 7.86, 20.2], [-0.0, 4.51, 21.75], [1.59, 5.63, 21.83], [1.6, 6.77, 23.44], [-0.0, 7.84, 23.37], [-0.05, 4.67, 24.7], [1.58, 5.56, 25.02], [-1.59, 2.47, 7.72], [0.0, 3.36, 7.49], [3.18, 4.51, 9.05], [4.77, 5.61, 9.09], [-1.59, 2.26, 10.7], [-3.18, 3.38, 10.67], [3.18, 4.5, 12.26], [-1.59, 1.12, 12.26], [-1.59, 2.25, 13.85], [-3.18, 3.37, 13.85], [-0.0, 8.99, 15.44], [4.77, 5.62, 15.44], [-1.59, 2.25, 17.03], [-0.0, 3.37, 17.03], [3.18, 4.5, 18.62], [-1.59, 1.12, 18.62], [-1.59, 2.25, 20.2], [-3.18, 3.37, 20.22], [3.18, 4.5, 21.79], [-1.59, 1.13, 21.78], [-1.61, 2.26, 23.39], [-3.19, 3.38, 23.42], [3.26, 4.52, 24.92], [-1.6, 1.15, 24.93], [0.05, 6.02, 47.98], [5.17, 3.94, 47.19], [-1.13, 3.6, 47.28], [-0.01, 1.49, 48.51], [2.98, 3.63, 45.61], [1.0, 1.54, 45.96], [1.56, 6.04, 45.64], [-3.34, 3.92, 45.64], [-0.1, 1.5, 43.39], [-1.73, 3.72, 43.38], [4.65, 3.71, 43.37], [-0.08, 5.94, 43.36], [-3.26, 3.69, 41.08], [1.45, 5.97, 41.05], [1.47, 1.47, 41.06], [3.09, 3.75, 41.04], [-0.1, 5.99, 38.76], [4.63, 3.72, 38.75], [-1.71, 3.71, 38.74], [-0.08, 1.44, 38.73], [3.1, 3.69, 36.45], [1.45, 1.47, 36.42], [1.47, 5.96, 36.43], [-3.27, 3.75, 36.42], [-0.1, 1.5, 34.13], [-1.73, 3.72, 34.12], [4.65, 3.71, 34.11], [-0.08, 5.94, 34.1], [-3.26, 3.69, 31.82], [1.45, 5.97, 31.79], [1.47, 1.47, 31.8], [3.09, 3.75, 31.79], [-0.01, 5.96, 29.42], [4.78, 3.7, 29.65], [-1.61, 3.73, 29.57], [-0.07, 1.45, 29.44], [3.21, 3.53, 27.36], [1.13, 1.73, 27.02], [1.73, 5.84, 27.21], [-3.48, 3.83, 27.49]], "relaxed_positions_A": [[-1.59, 6.96, 7.72], [0.0, 7.86, 7.49], [-3.18, 4.51, 9.05], [-1.59, 5.61, 9.09], [-1.59, 6.75, 10.7], [3.18, 3.38, 10.67], [-3.18, 4.5, 12.26], [-1.59, 5.62, 12.26], [-1.59, 6.74, 13.85], [3.18, 3.37, 13.85], [0.0, 4.5, 15.44], [-1.59, 5.62, 15.44], [-1.59, 6.74, 17.03], [0.0, 7.87, 17.03], [-3.18, 4.5, 18.62], [-1.59, 5.62, 18.62], [-1.6, 6.74, 20.21], [3.18, 3.38, 20.21], [-3.19, 4.5, 21.8], [-1.6, 5.62, 21.78], [-1.6, 6.73, 23.41], [3.18, 3.36, 23.38], [-3.15, 4.61, 24.95], [-1.58, 5.62, 24.96], [1.59, 2.47, 7.72], [3.18, 3.36, 7.49], [0.0, 0.02, 9.05], [-4.77, 5.61, 9.09], [1.59, 2.26, 10.7], [0.0, 3.38, 10.67], [0.0, 0.0, 12.26], [1.59, 1.12, 12.26], [1.59, 2.25, 13.85], [0.0, 3.37, 13.85], [-3.18, 4.5, 15.44], [1.59, 1.12, 15.44], [1.59, 2.25, 17.03], [3.18, 3.37, 17.03], [0.0, 0.0, 18.62], [1.59, 1.12, 18.62], [1.59, 2.25, 20.21], [0.0, 3.37, 20.2], [-0.0, 0.0, 21.77], [1.59, 1.12, 21.79], [1.6, 2.26, 23.39], [0.0, 3.35, 23.34], [-0.04, 0.21, 24.71], [-4.79, 5.59, 24.91], [1.59, 6.96, 7.72], [-3.18, 3.36, 7.49], [0.0, 4.51, 9.05], [1.59, 5.61, 9.09], [1.59, 6.75, 10.7], [0.0, 7.88, 10.67], [0.0, 4.5, 12.26], [1.59, 5.62, 12.26], [1.59, 6.74, 13.85], [0.0, 7.87, 13.85], [3.18, 4.5, 15.44], [1.59, 5.62, 15.44], [1.59, 6.74, 17.03], [-3.18, 3.37, 17.03], [0.0, 4.5, 18.62], [1.59, 5.62, 18.62], [1.59, 6.74, 20.22], [-0.0, 7.86, 20.2], [-0.0, 4.51, 21.76], [1.59, 5.63, 21.83], [1.6, 6.76, 23.45], [-0.0, 7.83, 23.37], [-0.04, 4.66, 24.72], [1.58, 5.56, 25.03], [-1.59, 2.47, 7.72], [0.0, 3.36, 7.49], [3.18, 4.51, 9.05], [4.77, 5.61, 9.09], [-1.59, 2.26, 10.7], [-3.18, 3.38, 10.67], [3.18, 4.5, 12.26], [-1.59, 1.12, 12.26], [-1.59, 2.25, 13.85], [-3.18, 3.37, 13.85], [0.0, 8.99, 15.44], [4.77, 5.62, 15.44], [-1.59, 2.25, 17.03], [0.0, 3.37, 17.03], [3.18, 4.5, 18.62], [-1.59, 1.12, 18.62], [-1.59, 2.25, 20.21], [-3.18, 3.37, 20.21], [3.18, 4.5, 21.8], [-1.59, 1.13, 21.78], [-1.61, 2.26, 23.4], [-3.19, 3.38, 23.42], [3.26, 4.52, 24.93], [-1.6, 1.15, 24.93], [0.05, 6.03, 47.99], [5.17, 3.95, 47.2], [-1.13, 3.62, 47.29], [-0.01, 1.5, 48.52], [2.98, 3.64, 45.62], [1.0, 1.56, 45.97], [1.56, 6.05, 45.65], [-3.35, 3.94, 45.65], [-0.1, 1.51, 43.4], [-1.73, 3.74, 43.39], [4.65, 3.73, 43.38], [-0.08, 5.95, 43.37], [-3.26, 3.7, 41.09], [1.45, 5.98, 41.06], [1.47, 1.48, 41.07], [3.08, 3.76, 41.05], [-0.1, 6.01, 38.77], [4.63, 3.74, 38.76], [-1.71, 3.73, 38.75], [-0.08, 1.46, 38.74], [3.1, 3.7, 36.46], [1.45, 1.49, 36.43], [1.47, 5.98, 36.44], [-3.27, 3.76, 36.43], [-0.1, 1.51, 34.14], [-1.73, 3.74, 34.13], [4.65, 3.73, 34.12], [-0.08, 5.95, 34.11], [-3.26, 3.7, 31.83], [1.45, 5.98, 31.8], [1.47, 1.48, 31.81], [3.08, 3.76, 31.8], [-0.01, 5.98, 29.44], [4.75, 3.7, 29.65], [-1.62, 3.74, 29.58], [-0.09, 1.45, 29.46], [3.23, 3.52, 27.35], [1.14, 1.76, 27.05], [1.74, 5.83, 27.23], [-3.49, 3.82, 27.5]], "largest_force_eV_per_A": 0.047}, "run_times": ["structure search with the learned potential PET-MAD and D3 (136 atoms): 354 s on 16 vCPUs (AMD EPYC).", "r²SCAN+rVV10 potentials and edges of a bulk crystal in our DFT code, 2 runs (2 to 8 atoms): 6 s each on 16 vCPUs (AMD EPYC).", "HSE06 band edges of a bulk crystal in our DFT code, 2 runs (2 to 8 atoms): 4 to 16 s each on 16 vCPUs (AMD EPYC).", "r²SCAN+rVV10 relaxation of a slab in our DFT code, 3 runs (40 to 136 atoms): 44 to 164 s each on 16 vCPUs (Intel Xeon).", "r²SCAN+rVV10 single point of a slab in our DFT code, 3 runs (40 to 136 atoms): 61 to 386 s each on 16 vCPUs (Intel Xeon)."]}